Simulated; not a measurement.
{"property": "how strain changes a point defect's energies", "host": "hexagonal La2O3", "formula": "La2O3", "defect": "Ni on a site of La", "symbol": "Ni_La", "method": "Plane-wave PAW DFT, in a supercell of 120 sites with one k-point away from Γ, Gaussian smearing of 0.01 eV and no symmetry, at 0 K and without vibrations, dispersion or spin–orbit coupling. Each charge starts from its own lowest site, structure and spin, which a search of many sites, rebonded shapes and random moves had found in r²SCAN and HSE06, without strain. HSE06 relaxed the atoms to 0.005 eV/Å without strain, and to 0.01 at each strain of the series. DD-r²SCAN and r²SCAN each moved the atoms again, without strain. Each method has its own lattice and elastic constants, and its cutoff's middle is 510 eV in HSE06, 570 eV in DD-r²SCAN and 570 eV in r²SCAN. DD-r²SCAN is a dielectric-dependent global hybrid on r²SCAN, whose 22.5% of exact exchange is the inverse of r²SCAN's optical permittivity. Each relaxed cell was searched for lower electronic states, with an open shell's net spin held. A strained one starts from the unstrained structure and magnetic order, so another form may come lower under strain. Dipoles come from the stress less the perfect supercell's, averaged over the defect's own symmetry. Charged formation energies have Kumagai and Oba's correction, with r²SCAN's static permittivity and its slope in the strain. Their dipoles take the band edge's own slope, in place of the program's estimated offset.", "known_error": "Against measurements, and as a share of their mean size, HSE06 missed the volumes of 12 dopants in Si, Ge, GaAs and diamond by 20% on average, the pressure shifts of 16 levels in Si, Ge, GaAs and InP by 19%, and the traceless dipoles of 6 defects in Si and diamond by 26%, with every clear sign right. Most of those levels' shifts are largely the band's own. No other host was checked, and so no oxide or nitride.", "definitions": "Strain and stress are positive in tension. The conventional cell's a lies along x and its b in the plane of x and y, and tensors are listed as xx, yy, zz, yz, xz and xy. The elastic dipole is minus the formation energy's slope in the strain, with the atoms' chemical potentials fixed. The relaxation volume is that energy's slope in the pressure, where 1 Å³ is 6.24 meV/GPa. It's the crystal's change of volume at a fixed number of sites. An atom's listed neighbours are only its nearest, and may leave out bonds that are over about a tenth longer. A charged defect's values depend on where its electrons go, and have the Fermi level tied to the valence band's top unless they name the conduction band. Where a strain splits either edge, dipoles and slopes take its mean, while the series takes the highest valence state and the lowest conduction one. In this host two valleys of the valence band's top are nearly level, so its slope is a blend of theirs. Under biaxial strain the crystal is a film on the named plane with a free face, and under uniaxial stress a bar along the named direction with free sides, both by linear elasticity. Slopes are for the printed orientation under each equivalent plane or direction. The series takes at each sign the one that lowers the energy most, as if the defect could turn. Each charge is oriented and turned by itself, so the difference of two charges' printed slopes needn't be a level's. The values hold only for the printed form and its copies under the host's symmetry. Any form on an unlike site or along an unlike bond wasn't strained, though it can lie close in energy and have slopes of the other sign.", "notes": ["By the search it can also take the charge -3, +1, +2 and +3, at which it wasn't strained.", "All the methods share a supercell and k-point that needn't have the host's symmetry. Where an unpaired electron has nearly equal orbitals to choose from, that can pick one or turn the dipole."], "host_crystal": {"space_group": "P-3m1", "a_b_c_Å": {"HSE06": [3.919, 3.919, 6.139], "DD-r²SCAN": [3.923, 3.923, 6.111], "r²SCAN": [3.935, 3.935, 6.127]}, "volume_per_atom_Å3": {"HSE06": 16.33, "DD-r²SCAN": 16.29, "r²SCAN": 16.43}, "bulk_modulus_GPa": {"HSE06": 117, "DD-r²SCAN": 121, "r²SCAN": 116}, "elastic_constants_in_HSE06_GPa": {"C11": 215, "C12": 127, "C13": 83, "C14": 35, "C24": -35, "C33": 138, "C44": 63, "C56": 35, "C66": 44}, "band_gap_eV": {"HSE06": 5.28, "DD-r²SCAN": 6.05, "r²SCAN": 4.23}, "gap_under_pressure_meV_per_GPa": {"HSE06": 5.2, "DD-r²SCAN": 3.0, "r²SCAN": 1.8}, "dipole_to_add_per_unit_charge_for_the_conduction_band_in_HSE06_eV": [3.6, 3.6, -1.3, 0.0, 0.0, 0.0]}, "states": [{"charge": 0, "net_spin_μB": 3, "structure_in_HSE06": {"point_group_within_0.04_Å": "m", "in_words": "One Ni has 4 O at 1.85 to 1.93 Å, and lies 0.78 Å from a site of La, which in the perfect crystal has 7 neighbours at a mean 2.53 Å. The host's other largest moves are O by 0.42 Å, O by 0.41 Å, O by 0.41 Å and O by 0.37 Å. The largest moments, in μB, are 2.06 on Ni, 0.23 on O, 0.22 on O and 0.22 on O.", "nearest_atoms_Å": ["Ni 0.00 0.00 0.00", "O 1.60 0.93 0.14", "O 0.00 -1.85 0.13", "O -1.60 0.93 0.14", "O 0.00 0.00 -1.93", "O 0.00 2.62 2.38"]}, "Bader_charges_and_volumes_in_HSE06": "Ni +1.52 e and 10.6 Å³; the perfect host's La +2.13 e and 18.6 Å³; the perfect host's O -1.42 e and 14.8 Å³", "elastic_dipole_eV": {"HSE06": [-7.7, -7.8, 1.8, 0.0, 0.0, 0.0], "DD-r²SCAN": [-9.3, -9.4, 0.8, 0.0, 0.0, 0.0], "r²SCAN": [-8.8, -8.8, 0.6, 0.0, 0.0, 0.0]}, "relaxation_volume_Å3": {"HSE06": -2.5, "DD-r²SCAN": -3.9, "r²SCAN": -3.9}, "slopes_of_the_formation_energy": {"meV_per_%_of_biaxial_strain": {"(0 0 1)": {"HSE06": 176, "DD-r²SCAN": 198, "r²SCAN": 183}}, "meV_per_%_of_strain_under_uniaxial_stress": {"[1 0 0]": {"HSE06": 29, "DD-r²SCAN": 37, "r²SCAN": 34}, "[1 1 0], [0 1 0]": {"HSE06": 31, "DD-r²SCAN": 39, "r²SCAN": 35}}}}, {"charge": -1, "net_spin_μB": 2, "structure_in_HSE06": {"point_group_within_0.04_Å": "1", "in_words": "One Ni has 4 O at 2.00 to 2.02 Å, and lies 0.77 Å from a site of La, which in the perfect crystal has 7 neighbours at a mean 2.53 Å. The host's other largest moves are O by 0.34 Å, O by 0.33 Å, O by 0.33 Å and O by 0.32 Å. The largest moments, in μB, are 1.75 on Ni.", "nearest_atoms_Å": ["Ni 0.00 0.00 0.00", "O 0.01 0.00 -2.00", "O 0.05 -2.01 0.07", "O 1.77 0.95 0.08", "O -1.75 1.00 0.07", "O -2.20 -1.31 2.38", "O 0.02 2.57 2.36", "O 2.25 -1.32 2.40"]}, "Bader_charges_and_volumes_in_HSE06": "Ni +1.27 e and 12.6 Å³", "elastic_dipole_eV": {"HSE06": [-3.8, -5.0, 1.1, -0.3, 0.2, -0.6], "DD-r²SCAN": [-5.2, -6.4, -0.2, -0.3, 0.2, -0.5], "r²SCAN": [-4.6, -5.8, -0.8, -0.3, 0.2, -0.6]}, "relaxation_volume_Å3": {"HSE06": -1.3, "DD-r²SCAN": -2.9, "r²SCAN": -3.3}, "relaxation_volume_with_the_Fermi_level_at_the_conduction_band_Å3": {"HSE06": -2.2, "DD-r²SCAN": -3.4, "r²SCAN": -3.6}, "slopes_of_the_formation_energy": {"meV_per_%_of_biaxial_strain": {"(0 0 1)": {"HSE06": 101, "DD-r²SCAN": 113, "r²SCAN": 94}}, "meV_per_%_of_strain_under_uniaxial_stress": {"[1 0 0]": {"HSE06": 4, "DD-r²SCAN": 10, "r²SCAN": 6}, "[1 1 0]": {"HSE06": 34, "DD-r²SCAN": 36, "r²SCAN": 34}, "[0 1 0]": {"HSE06": 13, "DD-r²SCAN": 19, "r²SCAN": 14}}}}, {"charge": -2, "net_spin_μB": 1, "structure_in_HSE06": {"point_group_within_0.04_Å": "1", "in_words": "One Ni has 2 O at 1.94 Å and 1 O at 2.11 Å, and lies 1.16 Å from a site of La, which in the perfect crystal has 7 neighbours at a mean 2.53 Å. The host's other largest moves are O by 0.88 Å, O by 0.37 Å, O by 0.35 Å and O by 0.33 Å. The largest moments, in μB, are 0.96 on Ni.", "nearest_atoms_Å": ["Ni 0.00 0.00 0.00", "O 0.92 1.64 -0.47", "O -0.96 -1.61 -0.48", "O 1.11 -0.66 1.67", "O -1.00 0.58 -3.14", "O -3.20 -0.73 1.83", "O -0.98 3.18 1.81", "O -0.97 3.13 -4.59"]}, "Bader_charges_and_volumes_in_HSE06": "Ni +0.64 e and 16.8 Å³", "elastic_dipole_eV": {"HSE06": [7.4, 7.0, 1.4, 0.9, -2.0, -0.1], "DD-r²SCAN": [6.4, 6.0, -0.1, 1.0, -2.1, 0.0], "r²SCAN": [7.2, 6.6, -1.4, 1.0, -2.0, -0.2]}, "relaxation_volume_Å3": {"HSE06": 5.0, "DD-r²SCAN": 2.9, "r²SCAN": 2.2}, "relaxation_volume_with_the_Fermi_level_at_the_conduction_band_Å3": {"HSE06": 3.3, "DD-r²SCAN": 1.9, "r²SCAN": 1.7}, "slopes_of_the_formation_energy": {"meV_per_%_of_biaxial_strain": {"(0 0 1)": {"HSE06": -127, "DD-r²SCAN": -125, "r²SCAN": -156}}, "meV_per_%_of_strain_under_uniaxial_stress": {"[1 0 0]": {"HSE06": -17, "DD-r²SCAN": -20, "r²SCAN": -28}, "[1 1 0]": {"HSE06": -38, "DD-r²SCAN": -40, "r²SCAN": -42}, "[0 1 0]": {"HSE06": -9, "DD-r²SCAN": -12, "r²SCAN": -20}}}}], "levels": [{"transition": "(0/-1)", "above_the_valence_band_eV": {"HSE06": 1.68, "DD-r²SCAN": 2.02, "r²SCAN": 1.39}, "growth_of_its_distance_from_the_valence_band_meV_per_GPa": {"HSE06": 8, "DD-r²SCAN": 6, "r²SCAN": 4}, "growth_of_its_distance_from_the_conduction_band_meV_per_GPa": {"HSE06": -2, "DD-r²SCAN": -3, "r²SCAN": -2}}, {"transition": "(-1/-2)", "above_the_valence_band_eV": {"HSE06": 3.58, "DD-r²SCAN": 4.46, "r²SCAN": 2.74}, "growth_of_its_distance_from_the_valence_band_meV_per_GPa": {"HSE06": 39, "DD-r²SCAN": 36, "r²SCAN": 35}, "growth_of_its_distance_from_the_conduction_band_meV_per_GPa": {"HSE06": -34, "DD-r²SCAN": -33, "r²SCAN": -33}}], "agreement_of_the_methods": "Each of the defect's volumes and slopes has 3 methods. Of the 19 that aren't close to zero, they agree on every sign, and their range is a median 31% of the largest size. They agree on the order of the charges' volumes.", "series_in_HSE06": {"hydrostatic_pressure": {"volume_change_%": [-1.5, 0.0, 1.5], "pressure_GPa": [1.81, 0.0, -1.7], "band_gap_eV": [5.284, 5.28, 5.272], "charge_0": {"change_in_formation_energy_meV": [-38, 0, 17], "mean_distance_from_Ni_to_its_4_nearest_O_Å": [1.872, 1.874, 1.876]}, "charge_-1": {"change_in_formation_energy_meV": [-28, 0, 6], "mean_distance_from_Ni_to_its_4_nearest_O_Å": [2.009, 2.012, 2.015]}, "charge_-2": {"change_in_formation_energy_meV": [39, 0, -60], "mean_distance_from_Ni_to_its_3_nearest_O_Å": [1.989, 1.994, 1.999]}, "(0/-1)_above_the_valence_band_eV": [1.694, 1.685, 1.673], "(-1/-2)_above_the_valence_band_eV": [3.648, 3.581, 3.515]}, "biaxial_strain_on_(0 0 1)": {"strain_%": [-2.0, -1.0, 0.0, 1.0, 2.0], "stress_GPa": [-5.24, -2.52, 0.0, 2.3, 4.39], "volume_change_per_unit_strain": 0.79, "band_gap_eV": [5.377, 5.353, 5.28, 5.163, 5.05], "rise_of_the_valence_top_beyond_its_mean_slope_meV": [62, 15, 0, 29, 56], "charge_0": {"change_in_formation_energy_meV": [-422, -194, 0, 157, 269], "mean_distance_from_Ni_to_its_4_nearest_O_Å": [1.859, 1.867, 1.874, 1.88, 1.886]}, "charge_-1": {"change_in_formation_energy_meV": [-316, -130, 0, 58, 88], "mean_distance_from_Ni_to_its_4_nearest_O_Å": [1.988, 2.0, 2.012, 2.023, 2.032]}, "charge_-2": {"change_in_formation_energy_meV": [74, 83, 0, -198, -418], "mean_distance_from_Ni_to_its_3_nearest_O_Å": [1.992, 1.993, 1.994, 1.995, 1.996]}, "(0/-1)_above_the_valence_band_eV": [1.791, 1.749, 1.685, 1.586, 1.504], "(-1/-2)_above_the_valence_band_eV": [3.97, 3.793, 3.581, 3.325, 3.075]}, "uniaxial_stress_along_[1 0 0]_unless_another_is_named": {"strain_%": [-1.0, 0.0, 1.0], "stress_GPa": [-0.83, 0.0, 0.81], "volume_change_per_unit_strain": 0.13, "band_gap_eV": [5.257, 5.28, 5.249], "rise_of_the_valence_top_beyond_its_mean_slope_meV": [35, 0, 14], "charge_0": {"direction": ["[1 1 0]", null, "[1 0 0]"], "change_in_formation_energy_meV": [-35, 0, 24], "mean_distance_from_Ni_to_its_4_nearest_O_Å": [1.873, 1.874, 1.875]}, "charge_-1": {"direction": ["[1 1 0]", null, "[1 0 0]"], "change_in_formation_energy_meV": [-75, 0, -20], "mean_distance_from_Ni_to_its_4_nearest_O_Å": [2.01, 2.012, 2.014]}, "charge_-2": {"direction": ["[0 1 0]", null, "[1 1 0]"], "change_in_formation_energy_meV": [-70, 0, -72], "mean_distance_from_Ni_to_its_3_nearest_O_Å": [1.996, 1.994, 1.998]}, "(0/-1)_above_the_valence_band_eV": [1.645, 1.685, 1.641], "(-1/-2)_above_the_valence_band_eV": [3.586, 3.581, 3.529]}}, "run_times": ["HSE06 relaxation and search for lower states of the perfect supercell, in the DFT code (120 atoms): 48 s on one H200.", "HSE06 relaxation and search for lower states, in the DFT code, 3 runs (120 atoms): 33 to 62 s each on one H200.", "HSE06 relaxations and searches for lower states under strain of the perfect supercell, in the DFT code, 5 runs (120 atoms): 47 to 87 s each on one H200.", "HSE06 relaxations and searches for lower states under strain, in the DFT code, 3 runs (120 atoms): 254 to 400 s each on one H200.", "DD-r²SCAN relaxation and search for lower states of the perfect supercell, in the DFT code (120 atoms): 39 s on one H200.", "DD-r²SCAN relaxation and search for lower states, in the DFT code, 3 runs (120 atoms): 3,535 to 7,619 s each on 16 vCPUs (AMD EPYC, Intel Xeon).", "r²SCAN relaxation and search for lower states of the perfect supercell, in the DFT code (120 atoms): 177 s on 8 vCPUs (AMD EPYC).", "r²SCAN relaxation and search for lower states, in the DFT code, 3 runs (120 atoms): 413 to 938 s each on 8 vCPUs (Intel Xeon)."]}